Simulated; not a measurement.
{"series": "Adsorption of CF on α-Al₂O₃(0001)", "what_changes": "how the surface is ended", "about": "These values are gathered from the members' own records, and the series may have further members that aren't given here. A pair of members is compared in the methods that have both. The methods disagree on it if two put it in opposite orders, each by more than any stated margin, and it's otherwise too close to tell if one is within that margin. Signs are counted likewise. A percentage is null where the mean size is within the margin. Agreement between methods doesn't show that they're right.", "quantities": [{"quantity": "adsorption energy, in eV", "methods_and_checks": ["Plane-wave PAW DFT, with one adsorbate in a periodic slab's cell. A learned potential proposed the poses, r²SCAN+rVV10 relaxed the best, and the other functionals took its lowest structure, which they relaxed again on metals and left as it was elsewhere, so another form may be lower in them. Each value is for the lowest structure found in which the adsorbate stays whole, counted from the clean slab and the free adsorbate, and is negative for binding. A member that reacted in every start, or in effect in its lowest structure, is missing. Reactions weren't searched for and no barrier was calculated, so a member with no remark on a lower product may be only metastable too. Members can also differ in their cell, as each one's coverage shows, and unlike surfaces in their slab's thickness and in how fully they're ended."], "members": [{"member": "bare α-Al₂O₃(0001)", "note": "0.7 per nm²; C bonded to the surface's Al at 1.91 Å; the search also met a lower product of a reaction, at -2.81 eV in r²SCAN+rVV10; its class is unchecked against measurements", "r²SCAN+rVV10": -1.75, "rev-vdW-DF2": -1.64, "RPBE-D3": -1.48, "HSE06-D3": -1.65, "ωB97M-V": -1.4}, {"member": "fluorinated α-Al₂O₃(0001), with 15.3 bridging F per nm²", "note": "0.7 per nm²; no bond to the surface; the search also met a lower product of a reaction, at -0.24 eV in r²SCAN+rVV10; its class is unchecked against measurements", "r²SCAN+rVV10": -0.14, "rev-vdW-DF2": -0.11, "RPBE-D3": -0.12, "HSE06-D3": -0.14, "ωB97M-V": -0.1}, {"member": "hydroxylated α-Al₂O₃(0001), with 15.3 bridging OH per nm²", "note": "0.7 per nm²; C bonded to the surface's O at 1.55 Å; its class is unchecked against measurements", "r²SCAN+rVV10": -1.12, "rev-vdW-DF2": -1.06, "RPBE-D3": -0.88, "HSE06-D3": -1.03, "ωB97M-V": -0.8}], "agreement": {"margin": 0.05, "all methods": {"on_each_member's_sign": {"agree": 3, "disagree": 0}, "on_each_pair's_order": {"agree": 3, "disagree": 0}}, "rev-vdW-DF2 against r²SCAN+rVV10": {"on_each_member's_sign": {"agree": 3, "disagree": 0}, "on_each_pair's_order": {"agree": 3, "disagree": 0}, "mean_difference": 0.0667, "mean_absolute_difference_as_percent_of_the_mean_size": 6.6, "mean_absolute_difference_in_changes_between_members_as_percent_of_their_mean_size": 5.0}, "RPBE-D3 against r²SCAN+rVV10": {"on_each_member's_sign": {"agree": 3, "disagree": 0}, "on_each_pair's_order": {"agree": 3, "disagree": 0}, "mean_difference": 0.177, "mean_absolute_difference_as_percent_of_the_mean_size": 17.6, "mean_absolute_difference_in_changes_between_members_as_percent_of_their_mean_size": 15.5}, "HSE06-D3 against r²SCAN+rVV10": {"on_each_member's_sign": {"agree": 3, "disagree": 0}, "on_each_pair's_order": {"agree": 3, "disagree": 0}, "mean_difference": 0.0633, "mean_absolute_difference_as_percent_of_the_mean_size": 6.3, "mean_absolute_difference_in_changes_between_members_as_percent_of_their_mean_size": 6.2}, "ωB97M-V against r²SCAN+rVV10": {"on_each_member's_sign": {"agree": 3, "disagree": 0}, "on_each_pair's_order": {"agree": 3, "disagree": 0}, "mean_difference": 0.237, "mean_absolute_difference_as_percent_of_the_mean_size": 23.6, "mean_absolute_difference_in_changes_between_members_as_percent_of_their_mean_size": 19.3}}}]}